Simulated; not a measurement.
{"series": "On LaF₃(0001), one La atom takes one CH₃CN after another", "what_changes": "their number", "about": "These values are gathered from the members' own records, and the series may have further members that aren't given here. A pair of members is compared in the methods that have both. The methods disagree on it if two put it in opposite orders, each by more than any stated margin, and it's otherwise too close to tell if one is within that margin. Signs are counted likewise. A percentage is null where the mean size is within the margin. Agreement between methods doesn't show that they're right.", "quantities": [{"quantity": "the energy to take up the last ligand, in eV", "methods_and_checks": ["A model of a step in thermal atomic layer etching. Materials and reagents are varied systematically, so this pair needn't be a known or workable etch. Each value is the energy of its equation's right side less the left, so a large positive one is a very unfavourable step. What isn't in square brackets is a gas. Each gas is the one written molecule, though some would condense or form dimers, as those of Al and Ga do strongly. Plane-wave PAW DFT, with no zero-point terms. Learned potentials proposed the structures, r²SCAN+rVV10 converged them, and any other method is a single point on those. RPBE has no dispersion term, so can put a state that dispersion binds, as it does a large adsorbed molecule, far too high. This sort of step hasn't been checked against measurements on surfaces. With two or more ligands on the atom, one search alone can miss a far lower form. "], "members": [{"member": "1", "note": "[surface] + CH₃CN → [La with 1 CH₃CN].", "r²SCAN+rVV10": -0.67, "HSE06-D3(BJ)": -0.67, "rev-vdW-DF2": -0.57, "RPBE": -0.01, "ωB97M-V": -0.67}, {"member": "2", "note": "[La with 1 CH₃CN] + CH₃CN → [La with 2 CH₃CN]. With 2 CH₃CN, 1 of the surface's own F has gone to a new site, and that state's energy includes this, on which the methods can differ much. With 2 CH₃CN, a ligand is mainly bonded to a neighbouring La atom. By a learned potential, the surface with 2 CH₃CN on its La atom is metastable by about 0.7 eV.", "r²SCAN+rVV10": -0.09, "HSE06-D3(BJ)": -0.06, "rev-vdW-DF2": -0.01, "RPBE": 0.67, "ωB97M-V": -0.01}], "agreement": {"margin": 0.03, "all methods but RPBE": {"on_each_member's_sign": {"agree": 1, "disagree": 0, "too_close_to_tell": 1}, "on_each_pair's_order": {"agree": 1, "disagree": 0}}, "all methods": {"on_each_member's_sign": {"agree": 0, "disagree": 1, "too_close_to_tell": 1}, "on_each_pair's_order": {"agree": 1, "disagree": 0}}, "HSE06-D3(BJ) against r²SCAN+rVV10": {"on_each_member's_sign": {"agree": 2, "disagree": 0}, "on_each_pair's_order": {"agree": 1, "disagree": 0}, "mean_difference": 0.015, "mean_absolute_difference_as_percent_of_the_mean_size": 3.9, "mean_absolute_difference_in_changes_between_members_as_percent_of_their_mean_size": 5.2}, "rev-vdW-DF2 against r²SCAN+rVV10": {"on_each_member's_sign": {"agree": 1, "disagree": 0, "too_close_to_tell": 1}, "on_each_pair's_order": {"agree": 1, "disagree": 0}, "mean_difference": 0.09, "mean_absolute_difference_as_percent_of_the_mean_size": 23.7, "mean_absolute_difference_in_changes_between_members_as_percent_of_their_mean_size": 3.4}, "ωB97M-V against r²SCAN+rVV10": {"on_each_member's_sign": {"agree": 1, "disagree": 0, "too_close_to_tell": 1}, "on_each_pair's_order": {"agree": 1, "disagree": 0}, "mean_difference": 0.04, "mean_absolute_difference_as_percent_of_the_mean_size": 10.5, "mean_absolute_difference_in_changes_between_members_as_percent_of_their_mean_size": 13.8}, "RPBE against r²SCAN+rVV10": {"on_each_member's_sign": {"agree": 0, "disagree": 1, "too_close_to_tell": 1}, "on_each_pair's_order": {"agree": 1, "disagree": 0}, "mean_difference": 0.71, "mean_absolute_difference_as_percent_of_the_mean_size": 186.8, "mean_absolute_difference_in_changes_between_members_as_percent_of_their_mean_size": 17.2}}}, {"quantity": "the energy for the atom to leave with its ligands, in eV", "methods_and_checks": ["A model of a step in thermal atomic layer etching. Materials and reagents are varied systematically, so this pair needn't be a known or workable etch. Each value is the energy of its equation's right side less the left, so a large positive one is a very unfavourable step. What isn't in square brackets is a gas. Each gas is the one written molecule, though some would condense or form dimers, as those of Al and Ga do strongly. Plane-wave PAW DFT, with no zero-point terms. Learned potentials proposed the structures, r²SCAN+rVV10 converged them, and any other method is a single point on those. RPBE has no dispersion term, so can put a state that dispersion binds, as it does a large adsorbed molecule, far too high. This sort of step hasn't been checked against measurements on surfaces. With two or more ligands on the atom, one search alone can miss a far lower form. "], "members": [{"member": "1", "note": "[La with 1 CH₃CN] → [vacancy] + LaF₃(CH₃CN).", "r²SCAN+rVV10": 6.09, "HSE06-D3(BJ)": 5.63, "rev-vdW-DF2": 5.03, "RPBE": 2.33, "ωB97M-V": 6.25}, {"member": "2", "note": "[La with 2 CH₃CN] → [vacancy] + LaF₃(CH₃CN)₂. With 2 CH₃CN, 1 of the surface's own F has gone to a new site, and that state's energy includes this, on which the methods can differ much. With 2 CH₃CN, a ligand is mainly bonded to a neighbouring La atom. By a learned potential, the surface with 2 CH₃CN on its La atom is metastable by about 0.7 eV.", "r²SCAN+rVV10": 5.45, "HSE06-D3(BJ)": 5.07, "rev-vdW-DF2": 4.45, "RPBE": 1.41, "ωB97M-V": 5.56}], "agreement": {"margin": 0.03, "all methods but RPBE": {"on_each_member's_sign": {"agree": 2, "disagree": 0}, "on_each_pair's_order": {"agree": 1, "disagree": 0}}, "all methods": {"on_each_member's_sign": {"agree": 2, "disagree": 0}, "on_each_pair's_order": {"agree": 1, "disagree": 0}}, "HSE06-D3(BJ) against r²SCAN+rVV10": {"on_each_member's_sign": {"agree": 2, "disagree": 0}, "on_each_pair's_order": {"agree": 1, "disagree": 0}, "mean_difference": -0.42, "mean_absolute_difference_as_percent_of_the_mean_size": 7.3, "mean_absolute_difference_in_changes_between_members_as_percent_of_their_mean_size": 12.5}, "rev-vdW-DF2 against r²SCAN+rVV10": {"on_each_member's_sign": {"agree": 2, "disagree": 0}, "on_each_pair's_order": {"agree": 1, "disagree": 0}, "mean_difference": -1.03, "mean_absolute_difference_as_percent_of_the_mean_size": 17.9, "mean_absolute_difference_in_changes_between_members_as_percent_of_their_mean_size": 9.4}, "ωB97M-V against r²SCAN+rVV10": {"on_each_member's_sign": {"agree": 2, "disagree": 0}, "on_each_pair's_order": {"agree": 1, "disagree": 0}, "mean_difference": 0.135, "mean_absolute_difference_as_percent_of_the_mean_size": 2.3, "mean_absolute_difference_in_changes_between_members_as_percent_of_their_mean_size": 7.8}, "RPBE against r²SCAN+rVV10": {"on_each_member's_sign": {"agree": 2, "disagree": 0}, "on_each_pair's_order": {"agree": 1, "disagree": 0}, "mean_difference": -3.9, "mean_absolute_difference_as_percent_of_the_mean_size": 67.6, "mean_absolute_difference_in_changes_between_members_as_percent_of_their_mean_size": 43.8}}}, {"quantity": "the energy of the whole removal from this site, in eV", "methods_and_checks": ["A model of a step in thermal atomic layer etching. Materials and reagents are varied systematically, so this pair needn't be a known or workable etch. Each value is the energy of its equation's right side less the left, so a large positive one is a very unfavourable step. What isn't in square brackets is a gas. Each gas is the one written molecule, though some would condense or form dimers, as those of Al and Ga do strongly. Plane-wave PAW DFT, with no zero-point terms. Learned potentials proposed the structures, r²SCAN+rVV10 converged them, and any other method is a single point on those. RPBE has no dispersion term, so can put a state that dispersion binds, as it does a large adsorbed molecule, far too high. This sort of step hasn't been checked against measurements on surfaces. With two or more ligands on the atom, one search alone can miss a far lower form. "], "members": [{"member": "1", "note": "[surface] + CH₃CN → [vacancy] + LaF₃(CH₃CN).", "r²SCAN+rVV10": 5.41, "HSE06-D3(BJ)": 4.96, "rev-vdW-DF2": 4.46, "RPBE": 2.31, "ωB97M-V": 5.58}, {"member": "2", "note": "[surface] + 2 CH₃CN → [vacancy] + LaF₃(CH₃CN)₂.", "r²SCAN+rVV10": 4.69, "HSE06-D3(BJ)": 4.34, "rev-vdW-DF2": 3.87, "RPBE": 2.06, "ωB97M-V": 4.88}], "agreement": {"margin": 0.03, "all methods but RPBE": {"on_each_member's_sign": {"agree": 2, "disagree": 0}, "on_each_pair's_order": {"agree": 1, "disagree": 0}}, "all methods": {"on_each_member's_sign": {"agree": 2, "disagree": 0}, "on_each_pair's_order": {"agree": 1, "disagree": 0}}, "HSE06-D3(BJ) against r²SCAN+rVV10": {"on_each_member's_sign": {"agree": 2, "disagree": 0}, "on_each_pair's_order": {"agree": 1, "disagree": 0}, "mean_difference": -0.4, "mean_absolute_difference_as_percent_of_the_mean_size": 7.9, "mean_absolute_difference_in_changes_between_members_as_percent_of_their_mean_size": 13.9}, "rev-vdW-DF2 against r²SCAN+rVV10": {"on_each_member's_sign": {"agree": 2, "disagree": 0}, "on_each_pair's_order": {"agree": 1, "disagree": 0}, "mean_difference": -0.885, "mean_absolute_difference_as_percent_of_the_mean_size": 17.5, "mean_absolute_difference_in_changes_between_members_as_percent_of_their_mean_size": 18.1}, "ωB97M-V against r²SCAN+rVV10": {"on_each_member's_sign": {"agree": 2, "disagree": 0}, "on_each_pair's_order": {"agree": 1, "disagree": 0}, "mean_difference": 0.18, "mean_absolute_difference_as_percent_of_the_mean_size": 3.6, "mean_absolute_difference_in_changes_between_members_as_percent_of_their_mean_size": 2.8}, "RPBE against r²SCAN+rVV10": {"on_each_member's_sign": {"agree": 2, "disagree": 0}, "on_each_pair's_order": {"agree": 1, "disagree": 0}, "mean_difference": -2.87, "mean_absolute_difference_as_percent_of_the_mean_size": 56.7, "mean_absolute_difference_in_changes_between_members_as_percent_of_their_mean_size": 65.3}}}, {"quantity": "the energy of the whole removal from the bulk crystal, in eV", "methods_and_checks": ["A model of a step in thermal atomic layer etching. Materials and reagents are varied systematically, so this pair needn't be a known or workable etch. Each value is the energy of its equation's right side less the left, so a large positive one is a very unfavourable step. What isn't in square brackets is a gas. Each gas is the one written molecule, though some would condense or form dimers, as those of Al and Ga do strongly. Plane-wave PAW DFT, with no zero-point terms. Learned potentials proposed the structures, r²SCAN+rVV10 converged them, and any other method is a single point on those. RPBE has no dispersion term, so can put a state that dispersion binds, as it does a large adsorbed molecule, far too high. This sort of step hasn't been checked against measurements on surfaces. With two or more ligands on the atom, one search alone can miss a far lower form. "], "members": [{"member": "1", "note": "[La's share of the crystal] + CH₃CN → LaF₃(CH₃CN).", "r²SCAN+rVV10": 3.68, "HSE06-D3(BJ)": 3.49, "rev-vdW-DF2": 3.07, "RPBE": 1.65, "ωB97M-V": 3.81}, {"member": "2", "note": "[La's share of the crystal] + 2 CH₃CN → LaF₃(CH₃CN)₂.", "r²SCAN+rVV10": 2.95, "HSE06-D3(BJ)": 2.87, "rev-vdW-DF2": 2.48, "RPBE": 1.4, "ωB97M-V": 3.12}], "agreement": {"margin": 0.03, "all methods but RPBE": {"on_each_member's_sign": {"agree": 2, "disagree": 0}, "on_each_pair's_order": {"agree": 1, "disagree": 0}}, "all methods": {"on_each_member's_sign": {"agree": 2, "disagree": 0}, "on_each_pair's_order": {"agree": 1, "disagree": 0}}, "HSE06-D3(BJ) against r²SCAN+rVV10": {"on_each_member's_sign": {"agree": 2, "disagree": 0}, "on_each_pair's_order": {"agree": 1, "disagree": 0}, "mean_difference": -0.135, "mean_absolute_difference_as_percent_of_the_mean_size": 4.1, "mean_absolute_difference_in_changes_between_members_as_percent_of_their_mean_size": 15.1}, "rev-vdW-DF2 against r²SCAN+rVV10": {"on_each_member's_sign": {"agree": 2, "disagree": 0}, "on_each_pair's_order": {"agree": 1, "disagree": 0}, "mean_difference": -0.54, "mean_absolute_difference_as_percent_of_the_mean_size": 16.3, "mean_absolute_difference_in_changes_between_members_as_percent_of_their_mean_size": 19.2}, "ωB97M-V against r²SCAN+rVV10": {"on_each_member's_sign": {"agree": 2, "disagree": 0}, "on_each_pair's_order": {"agree": 1, "disagree": 0}, "mean_difference": 0.15, "mean_absolute_difference_as_percent_of_the_mean_size": 4.5, "mean_absolute_difference_in_changes_between_members_as_percent_of_their_mean_size": 5.5}, "RPBE against r²SCAN+rVV10": {"on_each_member's_sign": {"agree": 2, "disagree": 0}, "on_each_pair's_order": {"agree": 1, "disagree": 0}, "mean_difference": -1.79, "mean_absolute_difference_as_percent_of_the_mean_size": 54.0, "mean_absolute_difference_in_changes_between_members_as_percent_of_their_mean_size": 65.8}}}]}